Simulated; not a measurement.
{"title": "Diffusion of S through TaSi₂, as an interstitial", "series": ["Light impurities in TaSi₂, between the sites", "S in silicides, between the sites"], "method": "Plane-wave PAW DFT in VASP 6.6.1, in a neutral periodic cell of the ideal crystal, of fixed size, with no spin–orbit coupling. The supercells have no spin, though PBEsol tested the guest's main structures for a moment. The learned potentials PET-OMat-S 1.0 and PET-MAD-S 1.6 proposed structures and shaped the optimiser's steps, and give none of the values. r²SCAN relaxed them with quicker settings: a coarse 2×2×2 k-mesh, a smearing of 0.2 eV, a cutoff of 400 eV, and softer PAW datasets, some with fewer semicore shells. Those also gave the guest's force constants, by central differences with the host held still. Its final energies are single points at 500 eV, with the recommended or harder datasets, on a 5×4×4 mesh in the coarse mesh's density (Harris's energy), extrapolated from a smearing of 0.1 eV to none. For those each structure was given any symmetry that it had within 0.1 Å, and stretched to those datasets' lattice, which was relaxed at 800 eV. r²SCAN+rVV10, PBEsol and RPBE gave single points at those structures on the coarse mesh, stretched to each one's own lattice (for r²SCAN+rVV10 only to first order, by the pressure), and take r²SCAN's correction for the mesh and its force constants. Each relaxed its own gases and elements.", "search": "Between them the potentials found 40 forms and tried 178 paths. r²SCAN's runs on those that could matter numbered 72 for single points, 5 for relaxations and 17 for searches for saddles. Each new saddle that converged was followed down to its ends. Twenty random cases were searched again, harder and from another seed but with the same potentials. They gave no path that was over 0.02 eV (1%) lower. The guest may push out a host atom that stays near, but the crystal has no other defect. In a real film, grain boundaries are often much faster than the lattice.", "definitions": "A migration barrier is the highest saddle of the lowest path found on which the guest can travel without end in those directions, over its lowest form. Directions are on the conventional cell's three axes. The diffusivity is a lone interstitial's, from harmonic transition-state theory for each hop found, summed over the crystal's network of them. It counts only the guest's own vibrations, and leaves out the host's, tunnelling, recrossing, expansion, melting and changes of phase. The theory fails where a barrier is under a few kT, and an error of 0.1 eV is 0.75 decades at 400 °C. The activation energy and D₀ are those of the tangent to ln D against 1/kT. The permeability is the interstitials' steady flux times a film's thickness, with 1 bar of each named gas on one side and no guest on the other. It assumes a dilute solution, surfaces in equilibrium with the gases, and that no compound of the guest forms, so under a reactive gas it's only a coefficient, to be scaled down to the guest's real activity. A relaxation volume is the defect's swelling of the crystal at a fixed shape: the rise in the cell's pressure times its volume, over the bulk modulus for an even scaling of the perfect crystal. A free crystal's can differ much where the crystal is anisotropic or its atoms shift under pressure, and a small one even in sign. The strain energy is roughly what the even swelling would release, and hasn't been taken off.", "known_errors": "We found no sound measurement for this sort of guest and host, so these values are unchecked. In tests, a still finer mesh moved barriers by up to 0.04 eV (3%) in eight cases, harder datasets at 600 eV by up to 0.01 eV (1%) in six, and a self-consistent density by as much in five. The fine mesh's own correction can be 0.2 eV (about 10%), so the path that the coarse one chose may not be quite the lowest. The cell's size wasn't tested. Relaxation volumes come from the coarse mesh, and were up to 12% off for five interstitials, and probably about 20% for copper's vacancy, though one doubtful test gave 50%. A hop that seemed to lie well under the highest had only one single point, which can miss its top.", "doubts": ["Some of these results are doubtful; see the notes after them."], "host": {"name": "TaSi₂", "structure": "CrSi₂ type", "space_group": "P6_222 (180)", "r²SCAN lattice constants, Å": [4.782, 4.781, 6.559], "r²SCAN bulk modulus, under a uniform stretch with no relaxation, GPa": 198, "supercell": "162 sites, about 13 Å or more from their images", "formation energy, eV per atom": {"r²SCAN": -0.45, "r²SCAN+rVV10": -0.48, "PBEsol": -0.58, "RPBE": -0.45}, "r²SCAN mean Bader charges, e": {"Ta": 0.93, "Si": -0.47}}, "traps": "In r²SCAN, the Si vacancy binds this guest by 6.13 eV. In r²SCAN, the Ta vacancy binds this guest by 3.77 eV. With vacancies in equilibrium, r²SCAN has at most about 10^-31 of the guests as interstitials at 400 °C. So a measured diffusivity would be that much lower, unless the guest moves faster with vacancies, which wasn't calculated. Such traps lower the effective diffusivity, but not the steady permeation by interstitials.", "values": {"migration barrier along [0 0 1], eV": {"static": {"r²SCAN": 0.81, "r²SCAN+rVV10": 0.79, "PBEsol": 0.66, "RPBE": 0.63}, "with zero-point energies": {"r²SCAN": 0.8, "r²SCAN+rVV10": 0.78, "PBEsol": 0.64, "RPBE": 0.62}}, "migration barrier in all three dimensions, eV": {"static": {"r²SCAN": 0.87, "r²SCAN+rVV10": 0.86, "PBEsol": 0.66, "RPBE": 0.63}, "with zero-point energies": {"r²SCAN": 0.87, "r²SCAN+rVV10": 0.86, "PBEsol": 0.64, "RPBE": 0.62}}, "agreement": "r²SCAN, r²SCAN+rVV10, PBEsol and RPBE put the lowest static barrier from 0.52 to 0.81 eV, a spread of 36% of r²SCAN's value. Only r²SCAN is at its own minimum and saddle, which may explain part of that.", "diffusivity in the fastest direction": {"direction, in r²SCAN at 400 °C": "along [0 0 1]", "log₁₀ D, with D in m²/s": {"100 °C": {"r²SCAN": -18.2, "r²SCAN+rVV10": -18.0, "PBEsol": -15.4, "RPBE": -14.7}, "400 °C": {"r²SCAN": -13.4, "r²SCAN+rVV10": -13.3, "PBEsol": -11.8, "RPBE": -11.4}, "800 °C": {"r²SCAN": -11.2, "r²SCAN+rVV10": -11.1, "PBEsol": -10.1, "RPBE": -9.9}}, "activation energy at 400 °C, eV": {"r²SCAN": 0.79, "r²SCAN+rVV10": 0.77, "PBEsol": 0.6, "RPBE": 0.56}, "log₁₀ D₀ at 400 °C, with D₀ in m²/s": {"r²SCAN": -7.5, "r²SCAN+rVV10": -7.5, "PBEsol": -7.3, "RPBE": -7.3}}, "diffusivity in the slowest direction": {"direction, in r²SCAN at 400 °C": "within the (0 0 1) plane", "log₁₀ D, with D in m²/s": {"100 °C": {"r²SCAN": -18.9, "r²SCAN+rVV10": -18.8, "PBEsol": -16.0, "RPBE": -16.0}, "400 °C": {"r²SCAN": -13.6, "r²SCAN+rVV10": -13.6, "PBEsol": -12.2, "RPBE": -12.2}, "800 °C": {"r²SCAN": -11.2, "r²SCAN+rVV10": -11.2, "PBEsol": -10.5, "RPBE": -10.5}}, "activation energy at 400 °C, eV": {"r²SCAN": 0.88, "r²SCAN+rVV10": 0.87, "PBEsol": 0.62, "RPBE": 0.61}, "log₁₀ D₀ at 400 °C, with D₀ in m²/s": {"r²SCAN": -7.1, "r²SCAN+rVV10": -7.1, "PBEsol": -7.6, "RPBE": -7.6}}, "log₁₀ of the permeability in the fastest direction, in atoms m⁻¹ s⁻¹": {"under S₂": {"100 °C": {"r²SCAN": -56.0, "r²SCAN+rVV10": -53.6, "PBEsol": -47.1, "RPBE": -53.9}, "400 °C": {"r²SCAN": -23.5, "r²SCAN+rVV10": -22.2, "PBEsol": -18.5, "RPBE": -22.3}, "800 °C": {"r²SCAN": -8.3, "r²SCAN+rVV10": -7.6, "PBEsol": -5.1, "RPBE": -7.5}}, "under H₂S and H₂": {"100 °C": {"r²SCAN": -63.9, "r²SCAN+rVV10": -61.5, "PBEsol": -57.0, "RPBE": -61.2}, "400 °C": {"r²SCAN": -26.8, "r²SCAN+rVV10": -25.5, "PBEsol": -22.9, "RPBE": -25.3}, "800 °C": {"r²SCAN": -9.5, "r²SCAN+rVV10": -8.7, "PBEsol": -7.0, "RPBE": -8.5}}}}, "the lowest form, in r²SCAN": {"form": "The guest is on a site of Si, 0.04 Å from its centre. An atom of Si (3.9 Å from the guest) lies off the sites, or shares one.", "guest's nearest atoms' distances, Å": {"Ta": [2.57, 2.58, 2.67, 2.71, 2.91], "Si": [2.67, 2.68, 2.7, 2.91, 3.03, 3.14, 3.15]}, "guest's Bader charge, e": -1.04, "guest's Bader volume, Å³": 16.7, "quanta of the guest's vibrations, meV": [29, 31, 38], "relaxation volume, Å³": 18.3, "strain energy of the fixed cell, eV": 0.09, "atoms around the guest (x y z from it, Å)": "Ta -1.14 -0.78 2.17; Ta 1.22 -0.76 -2.14; Ta 2.35 1.26 0.00; Si 1.20 0.67 2.29; Si -1.22 0.65 -2.30; Si 0.00 2.70 0.00; Ta -2.37 1.32 0.01; Ta 0.02 -2.91 0.02; Si 2.43 -1.61 0.01; Si -2.78 -1.15 0.31; Si -1.13 1.94 2.19; Si 1.14 1.95 -2.20; Si 1.28 -2.23 2.19; Si -0.74 -2.29 -2.50"}, "the highest saddle for travel along [0 0 1], in r²SCAN": {"on a hop in which": "an atom of Si moves 1.67 Å and an atom of Si moves 1.56 Å", "form": "The guest is on a site of Si, 0.31 Å from its centre. Site with no atom of its own within 0.7 Å: Si (2.8 Å from the guest). An atom of Si (2.3 Å from the guest) lies off the sites, or shares one. An atom of Si (3.2 Å from the guest) lies off the sites, or shares one.", "guest's nearest atoms' distances, Å": {"Si": [2.31, 2.47, 2.6, 2.87], "Ta": [2.52, 2.53, 2.67, 2.77]}, "guest's Bader charge, e": -1.18, "guest's Bader volume, Å³": 15.8, "quanta of the guest's vibrations, meV": [25, 37, 38], "relaxation volume, Å³": 17.5, "strain energy of the fixed cell, eV": 0.08, "atoms around the guest (x y z from it, Å)": "Si -1.32 0.89 -1.68; Si 1.04 -0.67 2.14; Ta 2.11 -1.37 -0.15; Ta -1.45 0.68 1.96; Si 2.16 1.44 -0.18; Ta -0.22 -1.37 -2.28; Ta -0.27 2.75 -0.20; Si -0.38 -2.84 -0.17; Si 0.93 2.04 2.01; Ta -2.71 -1.33 -0.24; Si -2.91 1.41 -0.05; Si 0.45 1.10 -3.02; Si 2.33 -0.01 -2.28; Si -1.50 -2.12 1.99"}, "the highest saddle for travel in all three dimensions, in r²SCAN": {"on a hop in which": "an atom of Si moves 1.73 Å", "form": "The guest lies 1.33 Å from the nearest site, which is one of Si. Sites with no atom of their own within 0.7 Å: Si (1.3 Å from the guest), Si (1.6 Å from the guest). An atom of Si (2.0 Å from the guest) lies off the sites, or shares one. An atom of Si (2.2 Å from the guest) lies off the sites, or shares one.", "guest's nearest atoms' distances, Å": {"Si": [2.03, 2.21, 2.44, 2.52], "Ta": [2.33, 2.59]}, "guest's Bader charge, e": -1.74, "guest's Bader volume, Å³": 15.9, "quanta of the guest's vibrations, meV": [34, 44, 54], "relaxation volume, Å³": 19.1, "strain energy of the fixed cell, eV": 0.1, "atoms around the guest (x y z from it, Å)": "Si -1.03 0.41 -1.69; Si 1.05 1.27 1.47; Ta -1.99 -0.36 1.16; Si 0.82 -1.94 1.23; Si 1.89 -1.15 -1.20; Ta 1.73 1.61 -1.07; Ta -0.60 -2.34 -1.06; Si -1.83 2.36 1.08; Si -0.66 3.02 -1.10; Ta 3.07 -0.43 1.12; Ta 0.60 -0.40 3.33; Si -3.08 -1.13 -1.12; Ta 0.60 -0.40 -3.39"}, "path": {"about": "These hops can be repeated without end, with any steps between forms that differ by under 0.35 Å, which are taken to have no barrier and aren't listed. Energies here are r²SCAN's with the quicker settings, which can be 0.1 eV or more off, over form A, which is the lowest. A form with no energy wasn't fully relaxed in DFT, and its shape may be a learned potential's. A is in none of these hops, so the barrier includes their forms' height over it, and reaching them from A may cost more.", "forms": {"A": {"energy, eV": 0.0, "form": "The guest is on a site of Si, 0.04 Å from its centre. An atom of Si (3.9 Å from the guest) lies off the sites, or shares one.", "guest's nearest atoms' distances, Å": {"Ta": [2.57, 2.58, 2.67, 2.71, 2.91], "Si": [2.67, 2.68, 2.7, 2.91, 3.03, 3.14, 3.15]}}, "B": {"energy, eV": 0.03, "form": "The guest is on a site of Si, 0.67 Å from its centre. An atom of Si (2.1 Å from the guest) lies off the sites, or shares one.", "guest's nearest atoms' distances, Å": {"Si": [2.14, 2.46, 2.47], "Ta": [2.44, 2.46, 2.6, 2.7]}}, "C": {"energy, eV": null, "form": "The guest lies 1.73 Å from the nearest site, which is one of Si.", "guest's nearest atoms' distances, Å": {"Si": [2.15, 2.16, 2.62, 2.63, 2.79], "Ta": [2.24, 2.25]}}, "D": {"energy, eV": null, "form": "The guest lies 0.8 Å from the nearest site, which is one of Si. Site with no atom of its own within 0.7 Å: Si (0.8 Å from the guest). An atom of Si (2.1 Å from the guest) lies off the sites, or shares one.", "guest's nearest atoms' distances, Å": {"Si": [2.13, 2.3], "Ta": [2.27, 2.36, 2.55]}}}, "hops": [{"from": "B", "to": "C", "in which": "the guest moves 1.2 Å and an atom of Si moves 1.13 Å", "top, eV": 0.77}, {"from": "C", "to": "B", "in which": "the guest moves 1.2 Å and an atom of Si moves 1.13 Å", "top, eV": 0.77}, {"from": "B", "to": "D", "in which": "the guest moves 0.97 Å", "top, eV": 0.42}, {"from": "D", "to": "D", "in which": "an atom of Si moves 1.38 Å, an atom of Si moves 1.38 Å and the guest moves 1.36 Å", "top, eV": 0.58}, {"from": "D", "to": "B", "in which": "the guest moves 0.97 Å", "top, eV": 0.42}]}, "notes_on_the_results": {"doubts": ["In the lowest interstitial at least one of the host's atoms has left its own site, which may take a high barrier. The values assume that such an atom stays near, though it may go off altogether and leave the guest with a vacancy. By the quicker settings, the guest in the undisturbed crystal lies about 0.5 eV higher, and would have a higher solution energy, a stronger binding to vacancies and perhaps a lower barrier, by up to that much.", "At a limiting saddle it's mostly the host's atoms that move, so its prefactor assumes a quantum of 20 meV for them."]}, "run_times": ["a perfect crystal, relaxed in r²SCAN in VASP, 4 runs (1 to 9 atoms): 60 to 698 s each on 32 vCPUs (AMD EPYC, Intel Xeon).", "a perfect crystal, relaxed in PBEsol in VASP, 3 runs (1 to 9 atoms): 35 to 310 s each on 32 vCPUs (AMD EPYC, Intel Xeon).", "a perfect crystal, relaxed in RPBE in VASP, 3 runs (1 to 9 atoms): 33 to 345 s each on 32 vCPUs (AMD EPYC, Intel Xeon).", "a perfect crystal, relaxed in r²SCAN+rVV10 in VASP, 3 runs (1 to 9 atoms): 73 to 308 s each on 32 vCPUs (AMD EPYC, Intel Xeon).", "a reference gas, relaxed in r²SCAN in VASP, with its vibrations, 3 runs (2 to 3 atoms): 197 to 384 s each on 16 vCPUs (AMD EPYC).", "a reference gas, relaxed in PBEsol in VASP, with its vibrations, 3 runs (2 to 3 atoms): 159 to 232 s each on 16 vCPUs (AMD EPYC).", "a reference gas, relaxed in RPBE in VASP, with its vibrations, 3 runs (2 to 3 atoms): 90 to 222 s each on 16 vCPUs (AMD EPYC, Intel Xeon).", "a reference gas, relaxed in r²SCAN+rVV10 in VASP, with its vibrations, 3 runs (2 to 3 atoms): 550 to 1,131 s each on 16 vCPUs (AMD EPYC, Intel Xeon).", "single points in r²SCAN and r²SCAN+rVV10 in VASP, with Bader charges by critic2, and r²SCAN's levels on the fine mesh, 9 runs (162 to 163 atoms): 3,279 to 9,688 s each on 32 vCPUs (AMD EPYC, Intel Xeon).", "a PBEsol single point in VASP, on the coarse mesh, 9 runs (162 to 163 atoms): 715 to 2,022 s each on 16 vCPUs (AMD EPYC, Intel Xeon).", "a RPBE single point in VASP, on the coarse mesh, 9 runs (162 to 163 atoms): 942 to 1,757 s each on 16 vCPUs (AMD EPYC, Intel Xeon).", "a search for forms and paths with the learned potential PET-OMat-S 1.0, which only proposes structures (163 atoms): 1,239 s on 8 vCPUs (AMD EPYC).", "a search for forms and paths with the learned potential PET-MAD-S 1.6, which only proposes structures (163 atoms): 2,553 s on 8 vCPUs (AMD EPYC).", "the choice of the next runs, with any further paths from the learned potential PET-OMat-S 1.0, 12 runs: 2 to 197 s each on 4 vCPUs (AMD EPYC, Intel Xeon).", "a r²SCAN single point in VASP, to screen a proposed structure, 72 runs (163 atoms): 653 to 1,961 s each on 16 vCPUs (AMD EPYC, Intel Xeon).", "a r²SCAN relaxation in VASP, with the guest's force constants, 5 runs (163 atoms): 3,164 to 6,184 s each on 32 vCPUs (AMD EPYC, Intel Xeon).", "a r²SCAN search for a saddle in VASP, with the guest's force constants and a descent to its ends, 15 runs (163 atoms): 3,337 to 14,379 s each on 32 vCPUs (AMD EPYC, Intel Xeon).", "a r²SCAN search for a saddle in VASP, from an elastic band, with the guest's force constants and a descent to its ends, 2 runs (163 atoms): 14,666 to 25,183 s each on 32 vCPUs (AMD EPYC).", "PBEsol single points in VASP, with and without spin, 2 runs (163 atoms): 2,265 to 3,792 s each on 16 vCPUs (AMD EPYC, Intel Xeon)."]}